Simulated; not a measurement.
{"material": "amorphous Ge₂₁Se₆₃.₂Te₁₅.₈", "family": "chalcogenide glasses", "design": {"Ge": 21, "As": 0, "Sb": 0, "Si": 0, "Ga": 0, "chalcogens": {"Se": 80, "Te": 20}}, "nominal_atomic_percent": {"Ge": 21, "Se": 63.2, "Te": 15.8}, "method": "One small cell of this glass, which a learned potential quenched from the melt. r²SCAN-D3 in the DFT code relaxed the atoms without spin, in a cell whose volume the potential had set, and HSE06 was run on the result. A gap lies between a cell's highest filled and lowest empty levels at Γ. The gap without tail states leaves about four orbitals per hundred atoms out of each band. The formation energy is from the elements' crystals, with no correction. The quench is many orders of magnitude faster than any real melt's, and the glass has no hydrogen or pores, so a deposited film may be denser or lighter. This composition may crystallise or unmix when it is really melted. In tests r²SCAN-D3 lowered the potential's resting cells by 20 to 75 meV/atom, so the potential's structures are approximate.", "check_against_measurements": "None of these values has been checked against measurements.", "atoms_in_the_cell": {"Ge": 17, "Se": 52, "Te": 13}, "shows_crystalline_order": false, "formation_energy_ev_per_atom": -0.089, "r2scan_gap_ev": 0.783, "r2scan_gap_without_tail_states_ev": 1.46, "hse06_gap_ev": 1.273, "hse06_gap_without_tail_states_ev": 2.005, "relaxation": {"converged": true, "steps": 17, "energy_change_ev": -3.164, "largest_force_left_ev_per_angstrom": 0.029}, "structure_from_the_learned_potential": {"cubic_cell_side_angstrom": 13.965, "positions_angstrom": {"Ge": [[8.096, 9.982, 0.567], [13.244, 9.663, 10.251], [0.243, 11.115, 3.988], [10.918, 10.652, 2.814], [13.401, 6.02, 3.369], [6.864, 12.679, 6.107], [6.34, 5.39, 6.234], [13.242, 6.221, 11.0], [5.118, 0.727, 13.042], [7.431, 12.771, 12.411], [7.833, 2.158, 5.253], [3.215, 12.687, 4.817], [13.671, 4.042, 5.791], [10.212, 7.096, 1.928], [9.63, 6.161, 10.635], [9.753, 5.246, 4.844], [4.364, 10.377, 7.293]], "Se": [[6.332, 4.672, 8.455], [6.562, 10.057, 2.384], [11.284, 10.663, 9.324], [3.239, 5.401, 1.474], [8.507, 8.011, 9.63], [7.122, 10.432, 12.4], [13.31, 9.875, 5.834], [10.663, 1.474, 3.155], [9.717, 13.237, 11.918], [10.592, 12.084, 4.74], [3.4, 9.209, 9.099], [5.9, 13.889, 10.971], [9.719, 3.275, 6.124], [5.199, 3.07, 13.333], [9.334, 4.957, 2.543], [0.938, 1.134, 8.008], [1.085, 5.801, 12.521], [11.292, 7.011, 12.101], [2.878, 13.929, 13.373], [0.116, 3.736, 3.466], [5.263, 9.016, 5.522], [7.882, 4.995, 11.767], [8.459, 11.119, 5.206], [6.697, 13.685, 0.528], [13.896, 7.625, 9.21], [4.388, 6.845, 5.903], [1.946, 0.639, 4.153], [1.381, 7.407, 3.555], [8.202, 6.806, 5.742], [13.024, 9.545, 12.62], [13.135, 10.466, 1.994], [8.818, 7.767, 0.109], [12.578, 4.088, 10.182], [13.448, 0.756, 0.802], [11.134, 1.208, 0.864], [8.337, 1.035, 3.21], [5.448, 13.313, 4.289], [1.001, 11.335, 10.16], [5.97, 3.546, 4.764], [12.464, 6.653, 1.284], [9.791, 11.589, 0.95], [7.769, 0.66, 7.092], [10.674, 4.805, 8.979], [12.066, 6.058, 5.481], [10.054, 8.632, 3.714], [2.54, 10.878, 3.432], [6.157, 11.655, 8.133], [2.655, 12.041, 7.018], [5.277, 6.418, 2.068], [2.48, 7.696, 12.206], [1.726, 4.795, 6.854], [1.908, 1.48, 11.83]], "Te": [[12.666, 1.974, 7.046], [1.985, 3.261, 8.911], [4.779, 6.899, 9.113], [4.735, 8.748, 1.212], [4.781, 6.611, 11.848], [0.253, 2.741, 13.314], [13.581, 13.594, 4.457], [1.197, 8.141, 5.987], [9.504, 1.464, 10.664], [10.331, 8.714, 8.018], [0.689, 11.557, 12.69], [3.902, 2.954, 1.55], [9.394, 3.187, 12.814]]}}, "structure_relaxed_by_dft": {"cubic_cell_side_angstrom": 13.965, "positions_angstrom": {"Ge": [[7.826, 10.063, 0.597], [13.237, 9.698, 10.501], [0.386, 11.453, 3.963], [10.724, 10.936, 2.987], [13.143, 6.199, 3.39], [7.161, 12.728, 6.377], [6.415, 5.323, 6.225], [13.212, 6.24, 11.154], [4.808, 0.599, 12.583], [7.207, 12.722, 12.175], [7.682, 2.113, 5.226], [3.661, 12.473, 4.688], [13.489, 3.974, 5.59], [9.957, 7.44, 2.164], [9.557, 6.097, 10.825], [9.787, 5.249, 4.974], [4.637, 10.198, 7.316]], "Se": [[6.274, 4.291, 8.248], [6.033, 9.943, 2.154], [11.339, 10.576, 9.378], [3.729, 4.824, 1.721], [8.404, 7.828, 9.672], [7.145, 10.359, 12.303], [13.528, 10.012, 5.714], [10.253, 1.88, 2.949], [9.472, 13.211, 11.679], [10.866, 12.477, 4.815], [3.284, 9.056, 8.843], [5.618, 13.533, 10.606], [9.738, 3.123, 6.002], [4.918, 2.948, 12.506], [9.374, 5.193, 2.667], [1.0, 1.661, 8.168], [0.972, 5.77, 12.756], [11.252, 7.1, 12.179], [2.647, 13.731, 13.239], [13.246, 3.812, 3.216], [5.552, 8.975, 5.438], [7.9, 4.934, 12.059], [9.276, 11.584, 6.308], [6.344, 13.697, 0.211], [0.028, 7.671, 9.445], [4.638, 6.822, 5.397], [2.745, 0.615, 4.121], [1.281, 7.269, 3.522], [8.362, 6.784, 5.996], [12.957, 9.522, 12.839], [12.92, 11.111, 2.051], [8.716, 7.892, 0.217], [12.61, 4.081, 10.443], [13.15, 0.568, 1.22], [10.857, 0.916, 0.856], [8.234, 0.634, 3.45], [6.028, 12.367, 4.298], [0.866, 11.471, 10.484], [6.23, 3.763, 4.411], [12.241, 7.266, 1.518], [9.435, 11.74, 1.136], [6.937, 0.993, 7.178], [10.63, 4.604, 9.27], [12.041, 6.138, 5.632], [9.713, 8.98, 3.952], [2.561, 10.918, 3.184], [6.627, 11.263, 8.187], [3.085, 11.97, 6.903], [5.386, 6.421, 0.954], [2.543, 7.502, 12.273], [1.819, 4.449, 5.979], [1.194, 1.238, 12.12]], "Te": [[12.63, 2.209, 7.303], [2.008, 3.998, 8.465], [4.471, 6.681, 8.744], [4.354, 8.72, 0.69], [4.727, 6.469, 11.522], [0.422, 2.545, 0.189], [0.465, 13.874, 4.993], [1.399, 8.296, 5.865], [9.536, 1.6, 10.765], [10.311, 8.591, 8.209], [1.098, 11.08, 13.023], [5.366, 3.054, 1.068], [9.489, 3.195, 13.043]]}}, "run_times": ["a learned potential's quench at 0.5 K/ps in LAMMPS, 4 melts to a run, 4 runs (399 to 400 atoms): 3,945 to 5,637 s each on 4 vCPUs (AMD EPYC, Intel Xeon).", "a learned potential's quench of 6 small cells in LAMMPS (81 atoms): 280 s on 4 vCPUs (AMD EPYC).", "r²SCAN-D3 relaxation, 6 runs (80 to 82 atoms): 162 to 786 s each on 16 vCPUs (AMD EPYC, Intel Xeon).", "r²SCAN-D3 single point, 6 runs (80 to 82 atoms): 11 to 46 s each on 16 vCPUs (AMD EPYC, Intel Xeon).", "HSE06 single point, 6 runs (80 to 82 atoms): 34 to 54 s each on 16 vCPUs (AMD EPYC, Intel Xeon)."]}